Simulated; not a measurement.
{"material": "I4₁/amd YSi₂(001) on I-42d CdSnAs₂(100)", "family": "metals on semiconductors and insulators", "design": {"substrate": "CdSnAs2", "film": "YSi2", "fit": 1}, "method": "One abrupt interface between two stoichiometric slabs in vacuum, at 0 K, with the film strained to the substrate. Indices are on the axes of each space group's standard setting. Each crystal was relaxed beforehand in r²SCAN+rVV10 in VASP. The learned potential PET-MAD ranked its faces and endings, and with D3 chose the arrangement, and but for magnetic metals and some other magnets set the film's thinning and inner displacements and each slab's far face, which DFT holds as they are. r²SCAN+rVV10 in our DFT code (PAW, 480 eV, dipole correction) relaxed up to 6 Å on each side of the interface, and the same atoms of each slab alone, for up to three pairs of endings. The values are those of the pair with the highest work of separation less the cost of its two cuts, which is the potential's less what the bare slabs gain in DFT. Band edges are those of the unstrained bulk crystals in HSE06, plus any spin–orbit shift from r²SCAN in VASP, lined up by the atoms' potentials in each slab's middle, and followed to the interface along any field there.", "check_against_measurements": {"summary": "The barriers were compared with published measurements on 249 pairs, whatever face was measured and with a pair's two barriers related by its measured gap, and were 0.45 eV off for electrons and 0.53 for holes (root mean square), with the largest misses on wide gaps. Their differences between two substrates under one metal beat predicting none, though for electrons only narrowly without the gaps of over 5 eV, but those between two metals on one substrate didn't: they were 0.44 eV off against 0.38, though 70% of those measured at 0.2 eV or more had the right sign. The works were compared with those of 62 pairs, mostly from liquid drops on ceramics or glass and then raised by 28% (the median by which the solid metals' calculated surface energies exceed their liquids' measured surface tensions), and were 0.76 J/m² too high on average, most of all on nitrides, SiC and diamond, and their differences were worse than predicting none (1.04 against 0.54 J/m²). The dipole is unchecked. Where two metals' barriers were calculated to differ by 0.65 eV or more, the measured difference was typically a third of that, so a ranking of metals is the calculation's, and may not hold in real contacts. The 25 electron barriers that were calculated at 0.6 eV or less, with 1.5 eV or more for holes, were 0.5 eV too low on average. About a fifth of the library was added after this comparison: most of its magnets, ordered alloys and semimetals, every crystal of over 24 atoms, and those with Pr, Nd or a noble gas. Eleven electron barriers with those metals, seven of them Cr's, were then 0.77 eV off, or 0.43 without Cr on BN, which was 2.2 eV too low. Three more were stopped unfinished.", "properties": {"electron barrier": {"bar": "missed, with an error in a change of substrate of 0.63 eV, against a bar of 0.40 and 1.31 for predicting no change", "least_change_taken_as_resolved": "0.65 eV"}, "hole barrier": {"bar": "missed, with an error in a change of substrate of 0.80 eV, against a bar of 0.40 and 1.71 for predicting no change", "least_change_taken_as_resolved": "0.8 eV"}}, "failed": {"a barrier's change between two metals on one substrate": "an error of 0.44 eV, against a bar of 0.40 and 0.38 for predicting no change", "work of separation": "an error in a change of 1.04 J/m², against a bar of 0.45 and 0.54 for predicting no change"}}, "warnings": ["Nothing tests how far the two crystals would react in time, or whether this interface could be grown. Other faces, endings or oxygen contents can give very different values."], "caution": "Some of these results are doubtful; see the notes after them.", "substrate": {"formula": "CdSnAs2", "space_group": "I-42d", "lattice_lengths_A": [6.121, 6.121, 11.989], "face": "(100)", "cells_in_the_ending": 1, "outer_planes_before_relaxing": "As₂, Cd₂Sn₂ at 1.5 Å (the cut goes through a plane of As₄, and leaves it partly filled, with As₂)", "on_the_relaxed_bare_face": "each element's outermost atom lies at a depth of 0.0 Å for As, 1.6 Å for Sn and 1.8 Å for Cd", "hse06_gap_eV": 0.19, "r2scan_rvv10_gap_without_spin_orbit_coupling_eV": 0.05, "spin_orbit_coupling_included": true, "bare_ionisation_energy_eV": 4.97, "bare_electron_affinity_eV": 4.78}, "film": {"formula": "YSi2", "space_group": "I4_1/amd", "lattice_lengths_A": [3.953, 3.953, 14.593], "face": "(001)", "cells_in_the_ending": 1, "outer_planes_before_relaxing": "Si, Y at 1.2 Å, Si at 2.4 Å", "on_the_relaxed_bare_face": "each element's outermost atom lies at a depth of 0.0 Å for Si and 1.1 Å for Y", "note": "The lattice lengths are the unstrained crystal's, and the bare levels the strained film's.", "bare_work_function_eV": 4.58}, "fit": "9 cells of YSi₂(001) on 2 of CdSnAs₂(100), with [100] along [001], in 146.8 Å² and 236 atoms; the film is strained by +3.2% and +1.1% in the plane and −3.3% along its normal", "values": {"electron_barrier_eV": -0.28, "hole_barrier_eV": 0.47, "work_of_separation_J_per_m2": 1.03, "shortest_distance_across_A": 2.37, "interface_dipole_eV": 0.08}, "standard_errors": {"electron_barrier_eV": 0.28, "hole_barrier_eV": 0.28, "interface_dipole_eV": 0.28}, "definitions": {"electron_barrier_eV": "The substrate's conduction edge less the Fermi level.", "hole_barrier_eV": "The Fermi level less the substrate's valence edge.", "work_of_separation_J_per_m2": "The energy to part the interface into two relaxed slabs, with the film still strained.", "shortest_distance_across_A": "The shortest distance between an atom of the substrate and one of the film.", "interface_dipole_eV": "How far joining raises the film's levels against the substrate's, from where a common vacuum level puts them.", "standard_errors": "Rough allowances for tied endings, a field in a slab, charge in r²SCAN's bands or a semimetal's gap on the k-mesh. They aren't statistical, and leave out the method's own error."}, "search": ["the learned potential PET-MAD, with D3's dispersion, relaxed 32 placings, and has a work of separation of 1.08 J/m² for this one", "CdSnAs₂ ends, before relaxing and in one cell of its face, in As₂, Cd₂Sn₂ at 1.5 Å (the cut goes through a plane of As₄, and leaves it partly filled, with As₂)", "YSi₂ ends, before relaxing and in one cell of its face, in Si, Y at 1.2 Å, Si at 2.4 Å"], "other_endings": [], "bonding": "shortest distance across 2.37 Å (Si–As, the film's atom first); contacts within 1.17 times their covalent radii and 0.7 Å of both atoms' shortest: Si–As 5.5 per nm² at 2.37–2.67 Å, Si–Cd 4.1 per nm² at 2.65–2.89 Å, Si–Sn 1.4 per nm² at 2.69 Å, Y–As 2.7 per nm² at 2.83–3.02 Å, Y–Cd 1.4 per nm² at 3.27–3.33 Å, Y–Sn 0.7 per nm² at 3.37 Å", "structure": {"cell_A": [[0.0, 11.989, 0.0], [-12.242, 0.0, 0.0], [0.0, 0.0, 51.2]], "symbols": "As As Cd Cd Sn Sn As As As As Cd Cd Sn Sn As As As As Cd Cd Sn Sn As As As As Cd Cd Sn Sn As As As As Cd Cd Sn Sn As As As As Cd Cd Sn Sn As As As As Cd Cd Sn Sn As As As As Cd Cd Sn Sn As As As As Cd Cd Sn Sn As As As As Cd Cd Sn Sn As As As As Cd Cd Sn Sn As As As As Cd Cd Sn Sn As As As As Cd Cd Sn Sn As As As As Cd Cd Sn Sn As As As As Cd Cd Sn Sn As As As As Cd Cd Sn Sn As As Si Y Si Si Y Si Si Y Si Si Y Si Si Y Si Si Y Si Si Y Si Si Y Si Si Y Si Si Y Si Si Y Si Si Y Si Si Y Si Si Y Si Si Y Si Si Y Si Si Y Si Si Y Si Si Y Si Si Y Si Si Y Si Si Y Si Si Y Si Si Y Si Si Y Si Si Y Si Si Y Si Si Y Si Si Y Si Si Y Si Si Y Si Si Y Si Si Y Si Si Y Si Si Y Si Si Y Si", "substrate_atoms": 128, "positions_from_the_learned_potential_A": [[-1.07, 0.55, 6.67], [-5.41, 10.83, 6.79], [-0.43, 2.39, 8.44], [-2.47, 6.8, 8.65], [-0.51, 8.91, 8.29], [-3.15, 11.75, 8.25], [-1.66, 10.51, 10.02], [-4.74, 7.63, 9.68], [-4.45, 1.54, 9.72], [-1.51, 4.51, 9.67], [-3.17, 8.92, 11.37], [-12.17, 0.07, 11.28], [-3.04, 3.05, 11.28], [-12.19, 5.99, 11.25], [-4.59, 4.5, 12.79], [-1.56, 1.5, 12.82], [-1.5, 7.49, 12.82], [-4.59, 10.49, 12.85], [0.0, 3.0, 14.35], [-3.06, 5.99, 14.35], [0.0, 8.99, 14.35], [-3.06, 0.0, 14.35], [-1.53, 10.49, 15.85], [-4.62, 7.49, 15.88], [-4.56, 1.5, 15.88], [-1.53, 4.5, 15.91], [-3.06, 8.99, 17.41], [0.0, 0.0, 17.41], [-3.06, 3.0, 17.41], [0.0, 5.99, 17.41], [-4.59, 4.5, 18.91], [-1.56, 1.5, 18.94], [-1.5, 7.49, 18.94], [-4.59, 10.49, 18.97], [0.0, 3.0, 20.47], [-3.06, 5.99, 20.47], [0.0, 8.99, 20.47], [-3.06, 0.0, 20.47], [-1.53, 10.49, 21.97], [-4.62, 7.49, 22.0], [-4.56, 1.5, 22.0], [-1.53, 4.5, 22.03], [-3.06, 8.99, 23.53], [0.0, 0.0, 23.53], [-3.06, 3.0, 23.53], [0.0, 5.99, 23.53], [-4.59, 4.5, 25.03], [-1.56, 1.5, 25.06], [-1.5, 7.49, 25.06], [-4.59, 10.49, 25.09], [-12.21, 3.01, 26.65], [-2.97, 5.91, 26.56], [-0.03, 9.03, 26.61], [-3.14, 0.07, 26.52], [-1.66, 10.58, 28.08], [-4.41, 7.7, 27.97], [-4.61, 1.5, 28.11], [-1.63, 4.35, 28.25], [-3.43, 9.45, 29.84], [-6.15, 11.91, 29.65], [-2.65, 2.3, 29.75], [-6.04, 6.01, 29.06], [-4.14, 5.28, 30.77], [-0.41, 9.36, 30.76], [-7.19, 0.55, 6.67], [-11.53, 10.83, 6.79], [-6.56, 2.39, 8.44], [-8.59, 6.8, 8.65], [-6.63, 8.91, 8.29], [-9.27, 11.75, 8.25], [-7.78, 10.51, 10.02], [-10.86, 7.63, 9.68], [-10.57, 1.54, 9.72], [-7.63, 4.51, 9.67], [-9.29, 8.92, 11.37], [-6.05, 0.07, 11.28], [-9.16, 3.05, 11.28], [-6.07, 5.99, 11.25], [-10.71, 4.5, 12.79], [-7.68, 1.5, 12.82], [-7.62, 7.49, 12.82], [-10.71, 10.49, 12.85], [-6.12, 3.0, 14.35], [-9.18, 5.99, 14.35], [-6.12, 8.99, 14.35], [-9.18, 0.0, 14.35], [-7.65, 10.49, 15.85], [-10.74, 7.49, 15.88], [-10.68, 1.5, 15.88], [-7.65, 4.5, 15.91], [-9.18, 8.99, 17.41], [-6.12, 0.0, 17.41], [-9.18, 3.0, 17.41], [-6.12, 5.99, 17.41], [-10.71, 4.5, 18.91], [-7.68, 1.5, 18.94], [-7.62, 7.49, 18.94], [-10.71, 10.49, 18.97], [-6.12, 3.0, 20.47], [-9.18, 5.99, 20.47], [-6.12, 8.99, 20.47], [-9.18, 0.0, 20.47], [-7.65, 10.49, 21.97], [-10.74, 7.49, 22.0], [-10.68, 1.5, 22.0], [-7.65, 4.5, 22.03], [-9.18, 8.99, 23.53], [-6.12, 0.0, 23.53], [-9.18, 3.0, 23.53], [-6.12, 5.99, 23.53], [-10.71, 4.5, 25.03], [-7.68, 1.5, 25.06], [-7.62, 7.49, 25.06], [-10.71, 10.49, 25.09], [-6.15, 3.04, 26.56], [-9.2, 6.01, 26.57], [-6.15, 9.04, 26.57], [-9.2, 11.98, 26.61], [-7.75, 10.4, 28.2], [-10.69, 7.57, 28.14], [-10.41, 1.61, 28.27], [-7.8, 4.37, 28.19], [-9.63, 9.34, 29.91], [-0.27, 0.47, 29.32], [-8.13, 2.09, 29.72], [-0.03, 5.98, 29.56], [-10.97, 3.8, 30.68], [-6.87, 7.88, 30.77], [-6.69, 3.51, 44.53], [-8.73, 5.51, 43.45], [-6.69, 3.51, 42.25], [-6.69, 5.51, 41.03], [-8.74, 3.51, 39.88], [-6.69, 5.51, 38.74], [-8.74, 5.51, 37.6], [-6.69, 3.48, 36.42], [-8.7, 5.46, 35.29], [-8.73, 3.46, 34.03], [-6.7, 5.51, 32.95], [-4.57, 7.55, 31.78], [-6.69, 7.5, 44.53], [-8.73, 9.5, 43.45], [-6.69, 7.5, 42.25], [-6.69, 9.5, 41.03], [-8.74, 7.51, 39.88], [-6.69, 9.51, 38.74], [-8.74, 9.5, 37.6], [-6.68, 7.5, 36.44], [-8.73, 9.54, 35.31], [-8.68, 7.51, 34.15], [-6.75, 9.6, 33.05], [-4.45, 11.44, 31.63], [-6.69, 11.5, 44.53], [-8.73, 1.51, 43.45], [-6.69, 11.5, 42.25], [-6.69, 1.51, 41.03], [-8.74, 11.5, 39.88], [-6.69, 1.51, 38.74], [-8.74, 1.51, 37.6], [-6.7, 11.52, 36.43], [-8.75, 1.48, 35.27], [-8.81, 11.5, 34.05], [-6.79, 1.39, 32.82], [-4.75, 3.12, 31.61], [-2.61, 3.51, 44.53], [-4.65, 5.51, 43.45], [-2.61, 3.51, 42.25], [-2.61, 5.51, 41.03], [-4.66, 3.51, 39.88], [-2.61, 5.51, 38.74], [-4.65, 5.51, 37.6], [-2.63, 3.49, 36.43], [-4.7, 5.43, 35.26], [-4.66, 3.44, 33.99], [-2.59, 5.48, 33.19], [-0.7, 7.24, 31.82], [-2.61, 7.5, 44.53], [-4.65, 9.5, 43.45], [-2.61, 7.5, 42.25], [-2.61, 9.5, 41.03], [-4.66, 7.51, 39.88], [-2.61, 9.51, 38.74], [-4.65, 9.5, 37.6], [-2.65, 7.5, 36.46], [-4.67, 9.54, 35.27], [-4.68, 7.49, 34.11], [-2.59, 9.46, 33.02], [-0.57, 11.5, 31.82], [-2.61, 11.5, 44.53], [-4.65, 1.51, 43.45], [-2.61, 11.5, 42.25], [-2.61, 1.51, 41.03], [-4.66, 11.5, 39.88], [-2.61, 1.51, 38.74], [-4.65, 1.51, 37.6], [-2.63, 11.5, 36.44], [-4.67, 1.47, 35.24], [-4.67, 11.49, 33.96], [-2.58, 1.44, 32.94], [-0.75, 3.55, 31.92], [-10.78, 3.51, 44.53], [-0.57, 5.51, 43.45], [-10.77, 3.51, 42.25], [-10.77, 5.51, 41.03], [-0.58, 3.51, 39.88], [-10.78, 5.51, 38.74], [-0.57, 5.51, 37.6], [-10.74, 3.5, 36.46], [-0.54, 5.52, 35.34], [-0.52, 3.5, 34.2], [-10.78, 5.52, 33.12], [-8.96, 7.4, 31.84], [-10.78, 7.5, 44.53], [-0.57, 9.5, 43.45], [-10.77, 7.5, 42.25], [-10.77, 9.5, 41.03], [-0.58, 7.51, 39.88], [-10.78, 9.51, 38.74], [-0.57, 9.5, 37.6], [-10.74, 7.51, 36.47], [-0.58, 9.48, 35.32], [-0.53, 7.51, 34.15], [-10.77, 9.46, 33.06], [-8.87, 11.47, 31.74], [-10.78, 11.5, 44.53], [-0.57, 1.51, 43.45], [-10.77, 11.5, 42.25], [-10.77, 1.51, 41.03], [-0.58, 11.5, 39.88], [-10.78, 1.51, 38.74], [-0.57, 1.51, 37.6], [-10.78, 11.5, 36.47], [-0.55, 1.47, 35.3], [-0.56, 11.45, 34.12], [-10.81, 1.49, 32.92], [-8.74, 3.75, 31.73]], "relaxed_positions_A": [[-1.07, 0.55, 6.67], [-5.41, 10.83, 6.79], [-0.43, 2.39, 8.44], [-2.47, 6.8, 8.65], [-0.51, 8.91, 8.29], [-3.15, 11.75, 8.25], [-1.66, 10.51, 10.02], [-4.74, 7.63, 9.68], [-4.45, 1.54, 9.72], [-1.51, 4.51, 9.67], [-3.17, 8.92, 11.37], [-12.17, 0.07, 11.28], [-3.04, 3.05, 11.28], [-12.19, 5.99, 11.25], [-4.59, 4.5, 12.79], [-1.56, 1.5, 12.82], [-1.5, 7.49, 12.82], [-4.59, 10.49, 12.85], [0.0, 3.0, 14.35], [-3.06, 5.99, 14.35], [0.0, 8.99, 14.35], [-3.06, 0.0, 14.35], [-1.53, 10.49, 15.85], [-4.62, 7.49, 15.88], [-4.56, 1.5, 15.88], [-1.53, 4.5, 15.91], [-3.06, 8.99, 17.41], [0.0, 0.0, 17.41], [-3.06, 3.0, 17.41], [0.0, 5.99, 17.41], [-4.59, 4.5, 18.91], [-1.56, 1.5, 18.94], [-1.5, 7.49, 18.94], [-4.59, 10.49, 18.97], [0.0, 3.0, 20.47], [-3.06, 5.99, 20.47], [0.0, 8.99, 20.47], [-3.06, 0.0, 20.47], [-1.53, 10.49, 21.97], [-4.62, 7.49, 22.0], [-4.56, 1.5, 22.0], [-1.53, 4.5, 22.03], [-3.06, 8.99, 23.53], [0.0, 0.0, 23.53], [-3.06, 3.0, 23.53], [0.0, 5.99, 23.53], [-4.59, 4.5, 25.03], [-1.56, 1.5, 25.06], [-1.5, 7.49, 25.06], [-4.59, 10.49, 25.09], [-12.22, 3.02, 26.66], [-2.99, 5.94, 26.6], [-0.02, 9.01, 26.61], [-3.13, 0.05, 26.54], [-1.66, 10.53, 28.07], [-4.47, 7.68, 28.02], [-4.58, 1.51, 28.12], [-1.63, 4.37, 28.25], [-3.46, 9.43, 29.88], [-6.11, 11.92, 29.66], [-2.61, 2.29, 29.74], [-6.11, 5.99, 29.16], [-4.09, 5.28, 30.71], [-0.46, 9.36, 30.76], [-7.19, 0.55, 6.67], [-11.53, 10.83, 6.79], [-6.56, 2.39, 8.44], [-8.59, 6.8, 8.65], [-6.63, 8.91, 8.29], [-9.27, 11.75, 8.25], [-7.78, 10.51, 10.02], [-10.86, 7.63, 9.68], [-10.57, 1.54, 9.72], [-7.63, 4.51, 9.67], [-9.29, 8.92, 11.37], [-6.05, 0.07, 11.28], [-9.16, 3.05, 11.28], [-6.07, 5.99, 11.25], [-10.71, 4.5, 12.79], [-7.68, 1.5, 12.82], [-7.62, 7.49, 12.82], [-10.71, 10.49, 12.85], [-6.12, 3.0, 14.35], [-9.18, 5.99, 14.35], [-6.12, 8.99, 14.35], [-9.18, 0.0, 14.35], [-7.65, 10.49, 15.85], [-10.74, 7.49, 15.88], [-10.68, 1.5, 15.88], [-7.65, 4.5, 15.91], [-9.18, 8.99, 17.41], [-6.12, 0.0, 17.41], [-9.18, 3.0, 17.41], [-6.12, 5.99, 17.41], [-10.71, 4.5, 18.91], [-7.68, 1.5, 18.94], [-7.62, 7.49, 18.94], [-10.71, 10.49, 18.97], [-6.12, 3.0, 20.47], [-9.18, 5.99, 20.47], [-6.12, 8.99, 20.47], [-9.18, 0.0, 20.47], [-7.65, 10.49, 21.97], [-10.74, 7.49, 22.0], [-10.68, 1.5, 22.0], [-7.65, 4.5, 22.03], [-9.18, 8.99, 23.53], [-6.12, 0.0, 23.53], [-9.18, 3.0, 23.53], [-6.12, 5.99, 23.53], [-10.71, 4.5, 25.03], [-7.68, 1.5, 25.06], [-7.62, 7.49, 25.06], [-10.71, 10.49, 25.09], [-6.16, 3.04, 26.58], [-9.2, 6.02, 26.59], [-6.15, 9.04, 26.57], [-9.18, 11.96, 26.6], [-7.74, 10.41, 28.18], [-10.66, 7.6, 28.16], [-10.4, 1.59, 28.24], [-7.82, 4.34, 28.19], [-9.62, 9.39, 29.96], [-0.26, 0.46, 29.3], [-8.17, 2.08, 29.76], [-0.0, 6.0, 29.56], [-10.98, 3.78, 30.69], [-6.97, 7.9, 30.79], [-6.7, 3.49, 44.5], [-8.74, 5.5, 43.41], [-6.7, 3.49, 42.22], [-6.7, 5.49, 41.0], [-8.74, 3.5, 39.85], [-6.7, 5.5, 38.71], [-8.74, 5.5, 37.57], [-6.71, 3.48, 36.39], [-8.73, 5.46, 35.26], [-8.72, 3.44, 34.06], [-6.68, 5.52, 32.97], [-4.52, 7.54, 31.79], [-6.7, 7.49, 44.5], [-8.74, 9.49, 43.41], [-6.7, 7.49, 42.22], [-6.7, 9.49, 41.0], [-8.74, 7.49, 39.85], [-6.7, 9.49, 38.71], [-8.74, 9.49, 37.57], [-6.69, 7.48, 36.42], [-8.74, 9.52, 35.28], [-8.7, 7.51, 34.15], [-6.74, 9.55, 33.07], [-4.44, 11.46, 31.67], [-6.7, 11.49, 44.5], [-8.74, 1.5, 43.41], [-6.7, 11.49, 42.22], [-6.7, 1.5, 41.0], [-8.74, 11.49, 39.85], [-6.7, 1.5, 38.71], [-8.74, 1.5, 37.57], [-6.71, 11.51, 36.4], [-8.75, 1.47, 35.24], [-8.78, 11.48, 34.05], [-6.76, 1.43, 32.86], [-4.69, 3.16, 31.62], [-2.62, 3.49, 44.5], [-4.66, 5.5, 43.41], [-2.62, 3.49, 42.22], [-2.62, 5.49, 41.0], [-4.66, 3.5, 39.85], [-2.62, 5.5, 38.71], [-4.66, 5.5, 37.57], [-2.64, 3.48, 36.4], [-4.72, 5.42, 35.25], [-4.67, 3.46, 34.0], [-2.63, 5.47, 33.21], [-0.75, 7.25, 31.82], [-2.62, 7.49, 44.5], [-4.66, 9.49, 43.41], [-2.62, 7.49, 42.22], [-2.62, 9.49, 41.0], [-4.66, 7.49, 39.85], [-2.62, 9.49, 38.71], [-4.66, 9.49, 37.57], [-2.64, 7.51, 36.43], [-4.68, 9.51, 35.25], [-4.66, 7.48, 34.11], [-2.59, 9.45, 33.04], [-0.58, 11.52, 31.82], [-2.62, 11.49, 44.5], [-4.66, 1.5, 43.41], [-2.62, 11.49, 42.22], [-2.62, 1.5, 41.0], [-4.66, 11.49, 39.85], [-2.62, 1.5, 38.71], [-4.66, 1.5, 37.57], [-2.64, 11.49, 36.4], [-4.68, 1.48, 35.21], [-4.68, 11.48, 33.99], [-2.59, 1.45, 33.0], [-0.77, 3.53, 31.93], [-10.78, 3.49, 44.5], [-0.58, 5.5, 43.41], [-10.78, 3.49, 42.22], [-10.78, 5.49, 41.0], [-0.58, 3.5, 39.85], [-10.78, 5.5, 38.71], [-0.58, 5.5, 37.57], [-10.76, 3.48, 36.42], [-0.56, 5.52, 35.32], [-0.54, 3.49, 34.21], [-10.8, 5.51, 33.15], [-9.04, 7.38, 31.83], [-10.78, 7.49, 44.5], [-0.58, 9.49, 43.41], [-10.78, 7.49, 42.22], [-10.78, 9.49, 41.0], [-0.58, 7.49, 39.85], [-10.78, 9.49, 38.71], [-0.58, 9.49, 37.57], [-10.76, 7.51, 36.44], [-0.59, 9.47, 35.3], [-0.56, 7.5, 34.15], [-10.8, 9.45, 33.08], [-8.85, 11.48, 31.75], [-10.78, 11.49, 44.5], [-0.58, 1.5, 43.41], [-10.78, 11.49, 42.22], [-10.78, 1.5, 41.0], [-0.58, 11.49, 39.85], [-10.78, 1.5, 38.71], [-0.58, 1.5, 37.57], [-10.78, 11.49, 36.44], [-0.58, 1.45, 35.27], [-0.55, 11.45, 34.13], [-10.79, 1.48, 33.0], [-8.74, 3.8, 31.74]], "largest_force_eV_per_A": 0.026}, "notes_on_the_results": {"known_limit": "Against measurements of liquid metals on crystals with a gap, this method's works of separation did worse than predicting no change. They are those of ideal, clean faces, and can be many times the measured ones, above all on diamond, SiC and nitrides. Our DFT code often warns that a k-mesh, which is shifted off Γ, lacks the crystal's symmetry. For 107 bulk crystals with that warning, the HSE06 gaps were within 0.1 eV of VASP's. Its effect on the slabs is untested. ", "warnings": ["CdSnAs₂'s bare levels, and so the dipole, are those of its partly filled plane, and may be far from a real surface's. So may the line-up, where the crystals hardly bond.", "r²SCAN inverts CdSnAs₂'s bands, at least with spin–orbit coupling, so its shifts are those of its p and s levels at Γ, which were told apart once beforehand. Its edges are less sure for that.", "The Fermi level has reached r²SCAN's own conduction band, whose carriers hold it back, so the barriers are less sure. The edges are read just behind the relaxed atoms.", "A negative barrier's size isn't reliable, since the edges were corrected after the charge had settled, and the k-mesh misses the band's extremum. It means that there is little or no barrier, and that the other is about the gap.", "The joined cell has rearranged, moving an atom of As in CdSnAs₂ by 2.2 Å, and another search could end elsewhere.", "The crystals have begun to react or mix, and the values include that. These atoms have lost at least half of their shortest bonds to their own crystal, and are bonded to the other: 2 As of CdSnAs₂ (from Sn to Si)."]}, "run_times": ["structure search with the learned potential PET-MAD and D3 (236 atoms): 420 s on 16 vCPUs (AMD EPYC).", "r²SCAN+rVV10 potentials and edges of a bulk crystal in our DFT code (8 atoms): 7 s on 16 vCPUs (AMD EPYC).", "HSE06 band edges of a bulk crystal in our DFT code (8 atoms): 13 s on 16 vCPUs (AMD EPYC).", "r²SCAN+rVV10 relaxation of a slab in our DFT code, 3 runs (108 to 236 atoms): 147 to 1,889 s each on 16 vCPUs (AMD EPYC, Intel Xeon).", "r²SCAN+rVV10 single point of a slab in our DFT code, 2 runs (128 to 236 atoms): 349 to 1,321 s each on 60 vCPUs (Intel Xeon).", "r²SCAN+rVV10 single point of a slab in our DFT code (108 atoms): 230 s on 16 vCPUs (Intel Xeon)."]}